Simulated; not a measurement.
{"film": "amorphous In–Zn oxide (In:Zn = 2:1)", "defect": "a doubly ionised oxygen vacancy", "series": "Oxygen vacancies in whole cells of amorphous In–Ga–Zn oxides, from film to film", "method": "Plane-wave PAW DFT in our DFT code, at the one k-point (¼, ¼, ¼) and at the film's own fixed lattice. r²SCAN found the structures, with the middle of a smooth cutoff at 330 eV in the searches and then at 540 eV. HSE06, DD-PBE0 and HISS are single points at those structures, at 510 eV. DD-PBE0 has 1/ε∞ = 0.246 of exact exchange, by the film's calculated ε∞, and HISS is a double range-separated hybrid. An even number of electrons was relaxed without spin, and then tested for a lower magnetic state in r²SCAN, but not in the hybrids. \"HSE06, relaxed\" has each structure converged again in HSE06. The search alone was at the k-point (½, ½, ½). A site is named by the metals about its O in the perfect film. A vacancy's site is the O's place that is left over when all O are matched to those by the least movement. The vacancy was relaxed at every O, and again with each near O halfway into it. Further starts came from a learned potential, which relaxed nine hard shakes at every O, and annealed the 16 lowest sites for 16 ps at up to 900 K. The neutral vacancy was relaxed at every O and about the lowest ionised forms, with metals drawn together, but had no anneal of its own, which may raise the level. A neutral form counts only if it keeps its electrons, though one that gives them to the conduction band may lie lower. A minimum or a hop wasn't kept if its atoms that move over 0.5 Å (16 or more, for a neutral form) form a chain across the cell, and so join their own images. A glass can relax for good when it's disturbed. So at low or limiting minima the defect was undone and the film relaxed, and any gain of over 0.05 eV was added back there, and at each minimum that is nearer to that film than to the first. That test can miss a gain, so a low site may still owe some of its depth to one. It can also find a gain that a form hadn't taken, which puts that form too high. A vacancy's O was put back in its own place and in other holes, 24 of them for the lowest sites. Hops between those minima were then tried in rounds, the likeliest to carry the flow first, by nudged elastic bands, and each saddle was converged and relaxed down both sides. It gets the lesser of their gains, and lies no lower than either. A converged elastic band also joins its own ends, at its top, and a low one that failed to was run longer, with twice the images. A band can step over a narrow saddle or a gain, or pass through a minimum or a hop that spans the cell, and so may join its ends too low. A minimum's chain across the cell was counted from the first film. But once the search had ended, up to two refused minima of charge +2 were tested further, if they lay over 0.05 eV under the lowest and had no chain as counted from a film that had relaxed for good. Each was kept if it stayed that low after more tests for a gain, and also after allowing for its change against plain vacancies in a cell four times as large. A gain that those tests found was also added back at any kept minimum that is nearer to its film than to every earlier one. The long-range barrier is the top of the lowest way that was found from a site to its own periodic image, over the cell's lowest site, without the zero-point energy. The diffusivity D is that of one defect in equilibrium on the whole periodic network, as the mean of three axes. The search aims at the lowest way in any direction, so D is often that of one channel, which repeats from cell to cell. Rates are from harmonic transition-state theory with quantum modes and no thermal expansion, times Skodje and Truhlar's tunnelling factor for a parabolic barrier. A prefactor is one saddle's rate divided by exp(−barrier/kT), so it includes the zero-point energy, which the barrier leaves out. Every method's rate has r²SCAN's prefactor, in which any other mode within 15 cm⁻¹ of zero counts as 15. The modes are the whole cell's, at the search's settings. A site's share of the time includes its vibrations' free energy, and a rate from the lowest site counts only for that site's share. Only the sites and saddles that matter most were converged at 540 eV, and have their own hybrids and modes. The rest keep the search's energies, moved as those moved on average, though a hybrid can reorder them by a few tenths of an eV. A linear fit of ours, of the hybrids' energies to interatomic distances, then picked any further minima of charge +2 that a hybrid might put under the lowest, and up to three of those were converged too. One was passed over if it lay in another relaxed film, or if its own or a neighbour's undoing showed a gain in r²SCAN, or by that fit one of over half its depth in a hybrid. No value is the fit's. It also picked saddles to converge, where their assumed heights made a hybrid's way across seem too low or too high. A step's free energy is never taken as lower than that of either end. Where unconverged minima more than halved D in that way, the weightiest were converged too. A missed hop would make D too low, and a missed deeper site too high. A real film also has rarer and deeper sites than one cell, and other defects that trap, so fewer defects should move more slowly there. A formation energy has the Fermi level at the same method's conduction edge, with the atoms at rest, counts O from ½O₂ and H from ½H₂, and has Kumagai and Oba's correction for a charge's images, as the mean over the cell's converged structures at that charge. The level is the Fermi level at which the lowest forms that were found at the two charges tie, wherever they lie in the cell. It's counted from that edge, so one in the gap is negative. D is the vacancy's, as the net flow of O that it carries, and not a tracer's. D at the edge is for the Fermi level at the conduction edge, if the ionised vacancy freely becomes the cell's lowest neutral one, which is assumed not to move. That one's hops would raise it, and a lower neutral form would lower it. It leaves out the charge +1, and the change in vibrations between those two. In, Ga and Zn count as bonded to O within 2.65, 2.35 and 2.5 Å, and to H within 2.45, 2.2 and 2.25. A bond to O is broken or made if it passes that by 0.15 Å on both sides.", "film's_making": "The film is modelled by 8 cubic, periodic and stoichiometric cells of 168 atoms, with no surface and no hydrogen of their own. A learned potential cooled each from a melt, at 30 K/ps from 1,900 to 700 K, at no pressure. Most compositions were cooled more slowly, but those like this one then tend to crystallise. r²SCAN relaxed the cells to zero pressure, though a cube keeps a shear stress of about 1 GPa, and aged them: it put a vacancy (neutral, and +2) or a proton at each O, or a hydride beside each metal atom, relaxed, undid that and relaxed again, and kept any form that was over 0.04 eV lower with no O–O or metal–metal bond. A wider search can still find lower ones. A sputtered or ALD film isn't made so, and its structure may differ.", "known_errors": "An ionised vacancy's change fills much of so small a cell, so one cell's figures are rough. In six cells of different compositions, r²SCAN's search went on with more starts at every O, about 65% more hops and a longer anneal at 1,000 K. That found a lower way across in three, by 0.10 to 0.32 eV, and moved the barrier by 0.13 eV (root mean square; 9%) and D at 300 °C by 0.9 of a decade. In 12 cells the lowest site and the two weightiest saddles were converged again in a cell eight times as large, in r²SCAN at the lower cutoff and with no new search. The heights of 19 saddles moved by 0.27 eV (root mean square; 19% of the mean barrier), and by up to 0.8, while 5 didn't converge. None of those cells was of lowered density. A minimum that is nearer to several relaxed films than to the first takes the greatest of their gains, which may be too much. At the search's own sites every method takes r²SCAN's gain, which the lowest has in about a third of the cells. Some of a site's depth in a hybrid may be a gain of the film's that r²SCAN lacks. The remaining tests were of single hops in such films. At the full cutoff and with opposite finite differences, 12 hops' r²SCAN prefactors moved by 0.08 of a decade (root mean square; 20%), but the harmonic approximation itself wasn't tested. At the same structures, 31 r²SCAN barriers differed in VASP by 0.05 eV (root mean square; 6%). Against the RPA at the same structures, 36 barriers of defects with H were on average 12% lower in r²SCAN, and 7 to 8% in HSE06 and DD-PBE0, while HISS's scattered by 12%. For 24 of bare vacancies, the root mean square difference was 5% in HSE06 and DD-PBE0, 10% in r²SCAN and 14% in HISS.", "lab_check": "We found no measured barrier or rate that is known to be this defect's, so these values are unchecked. Models of films' anneals and transistors' drift that were built on like calculations have missed their tests against measurements.", "cell": {"name": "cell 1", "atoms": "In48 Zn24 O96", "side_Å": 13.05, "film's_density_g/cm³": 6.48, "defects_per_cm³": "4e+20"}, "search": "686 relaxations and 433 tried hops gave 383 minima and 203 saddles that were kept. Of those, 6 sites and 7 tops were converged at 540 eV and kept, which in r²SCAN at 300 °C have 93% of the defect's time and 84% of the resistance. The main ones are given.", "lowest_sites": [{"site": "O 122 (In2Zn)", "film's_change": {"furthest_move": "O by 1.29 Å", "move_over_0.5_Å": "3 O and 1 Zn", "bonds_broken": "3 In–O and 4 Zn–O", "bonds_made": "4 In–O and 1 Zn–O"}, "over_the_lowest_eV": {"r²SCAN": 0.0, "HSE06": 0.03, "DD-PBE0": 0.03, "HISS": 0.04, "HSE06, relaxed": 0.0}, "share_of_the_defect's_time_in_r²SCAN": {"100 °C": "45%", "400 °C": "32%"}, "notes": ["Converging it again in HSE06 moved an atom by 0.5 Å, to the same structure as another site, so the two count once in relaxed HSE06."]}, {"site": "O 122 (In2Zn)", "film's_change": {"furthest_move": "O by 1.27 Å", "move_over_0.5_Å": "3 O and 1 Zn", "bonds_broken": "2 In–O and 4 Zn–O", "bonds_made": "3 In–O and 1 Zn–O"}, "over_the_lowest_eV": {"r²SCAN": 0.0, "HSE06": 0.0, "DD-PBE0": 0.0, "HISS": 0.0, "HSE06, relaxed": 0.0}, "share_of_the_defect's_time_in_r²SCAN": {"100 °C": "44%", "400 °C": "34%"}}], "lowest_way_across_in_r²SCAN": {"steps": 11, "sites": "O 139 (In2Zn2), O 136 (In2Zn2), O 163 (In3Zn), O 122 (In2Zn), O 135 (In3), O 90 (InZn3), O 139 (In2Zn2)"}, "limiting_steps": [{"step": "O moves into the vacancy", "top": "a saddle", "sites": ["InZn3", "In2Zn2"], "O_moves_Å": 1.75, "film's_change": {"furthest_move": "O by 1.75 Å", "move_over_0.5_Å": "3 O", "bonds_broken": "2 In–O and 1 Zn–O", "bonds_made": "1 In–O and 2 Zn–O"}, "moving_O's_metals": "Zn at 1.87 Å (4 O), In at 1.99 Å (5 O)", "atoms_within_3.5_Å_of_the_moving_O_xyz": "O 0.00 0.00 0.00; Zn -1.56 -1.01 0.24; In 1.61 -0.74 -0.91; O 2.03 -2.09 0.96; O -3.03 0.29 0.40; In 0.47 -1.92 2.41; O -1.67 -1.49 2.21; Zn -2.28 2.07 0.69; O -2.00 -2.30 -1.26; O 2.32 2.28 -0.65; O 0.83 0.06 3.25; O 1.73 -0.16 -2.97; O 1.35 -2.75 -1.59; O -0.68 3.19 1.20", "imaginary_wavenumber_cm⁻¹": 74, "over_the_lowest_site_eV": {"r²SCAN": 0.85, "HSE06": 0.9, "DD-PBE0": 0.9, "HISS": 1.03, "HSE06, relaxed": 0.91}, "prefactor_from_r²SCAN's_lowest_site_THz": {"100 °C": 210.0, "200 °C": 190.0, "300 °C": 180.0, "400 °C": 180.0}, "share_of_the_network's_resistance_in_r²SCAN": {"100 °C": "46%", "400 °C": "23%"}, "sets_the_barrier_in": ["r²SCAN", "HSE06", "DD-PBE0", "HSE06, relaxed"]}, {"step": "O moves into the vacancy", "top": "a saddle", "sites": ["In2Zn", "In3Zn"], "O_moves_Å": 1.94, "film's_change": {"furthest_move": "O by 1.94 Å", "move_over_0.5_Å": "3 O", "bonds_broken": "2 In–O", "bonds_made": "3 In–O and 1 Zn–O"}, "moving_O's_metals": "Zn at 1.86 Å (4 O), In at 2.04 Å (5 O)", "atoms_within_3.5_Å_of_the_moving_O_xyz": "O 0.00 0.00 0.00; Zn -1.35 0.53 1.17; In 1.06 -1.74 -0.14; In -1.44 1.60 -1.85; O -1.64 2.35 0.24; O -0.73 -2.79 -0.36; O -1.33 -0.27 -2.73; O 2.94 -0.89 0.27; O -0.40 1.57 2.63; O 2.15 2.17 0.80; In 1.67 1.09 2.47; O 0.41 2.51 -1.93; In -1.97 -1.94 -1.85; In 0.41 3.30 0.00", "imaginary_wavenumber_cm⁻¹": 105, "over_the_lowest_site_eV": {"r²SCAN": 0.62, "HSE06": 0.65, "DD-PBE0": 0.65, "HISS": 0.72, "HSE06, relaxed": 0.66}, "prefactor_from_r²SCAN's_lowest_site_THz": {"100 °C": 12.0, "200 °C": 12.0, "300 °C": 11.0, "400 °C": 11.0}, "share_of_the_network's_resistance_in_r²SCAN": {"100 °C": "3%", "400 °C": "24%"}}, {"step": "O moves into the vacancy", "top": "a saddle", "sites": ["In2Zn2", "InZn3"], "O_moves_Å": 1.71, "film's_change": {"furthest_move": "O by 1.71 Å", "move_over_0.5_Å": "3 O", "bonds_broken": "1 In–O and 1 Zn–O", "bonds_made": "2 In–O"}, "moving_O's_metals": "Zn at 1.87 Å (4 O), In at 2.00 Å (5 O)", "atoms_within_3.5_Å_of_the_moving_O_xyz": "O 0.00 0.00 0.00; Zn -1.48 -1.01 0.55; In 1.74 -0.68 -0.70; O -2.91 0.33 0.73; O -1.94 -2.28 -0.96; O 2.18 -1.96 1.17; In 0.65 -1.76 2.61; Zn -2.21 2.14 0.97; In -2.11 -0.67 -2.45; O -1.49 -1.47 2.56; O 1.89 -0.08 -2.74; O 1.47 -2.70 -1.32; O 2.43 2.34 -0.38", "imaginary_wavenumber_cm⁻¹": 116, "over_the_lowest_site_eV": {"r²SCAN": 0.89, "HSE06": 0.91, "DD-PBE0": 0.91, "HISS": 0.99, "HSE06, relaxed": 0.91}, "prefactor_from_r²SCAN's_lowest_site_THz": {"100 °C": 330.0, "200 °C": 310.0, "300 °C": 300.0, "400 °C": 290.0}, "share_of_the_network's_resistance_in_r²SCAN": {"100 °C": "17%", "400 °C": "18%"}, "sets_the_barrier_in": ["HISS"]}], "long-range_barrier_eV": {"r²SCAN": 0.85, "HSE06": 0.9, "DD-PBE0": 0.9, "HISS": 0.99, "HSE06, relaxed": 0.91}, "its_range_across_methods": {"eV": 0.14, "percent_of_their_mean": 15}, "that_barrier_plus_the_lowest_site's_formation_energy_eV": {"r²SCAN": 2.09, "HSE06": 2.19, "DD-PBE0": 2.78, "HISS": 3.15, "HSE06, relaxed": 2.3}, "plainly_relaxed_vacancies_over_the_lowest_site_in_r²SCAN_eV": {"least": 0.14, "median": 1.28}, "level_(+2/0)_between_the_lowest_forms,_from_the_conduction_edge_eV": {"r²SCAN": 0.52, "HSE06": 0.39, "DD-PBE0": 0.1, "HISS": 0.11, "HSE06, relaxed": 0.36}, "diffusivity": {"100 °C": {"log10_of_D_in_cm²/s": {"r²SCAN": -11.4, "HSE06": -11.8, "DD-PBE0": -11.9, "HISS": -13.1, "HSE06, relaxed": -11.7}, "range_in_decades": 1.7, "log10_of_D_at_the_edge": "the same"}, "200 °C": {"log10_of_D_in_cm²/s": {"r²SCAN": -9.1, "HSE06": -9.3, "DD-PBE0": -9.5, "HISS": -10.3, "HSE06, relaxed": -9.3}, "range_in_decades": 1.3, "log10_of_D_at_the_edge": "the same"}, "300 °C": {"log10_of_D_in_cm²/s": {"r²SCAN": -7.6, "HSE06": -7.8, "HISS": -8.6, "HSE06, relaxed": -7.7}, "range_in_decades": 1.0, "log10_of_D_at_the_edge": "the same"}, "400 °C": {"log10_of_D_in_cm²/s": {"r²SCAN": -6.6, "HSE06": -6.8, "DD-PBE0": -6.9, "HISS": -7.4, "HSE06, relaxed": -6.7}, "range_in_decades": 0.8, "log10_of_D_at_the_edge": "the same"}}, "Arrhenius_fit_of_D": {"activation_energy_eV": {"r²SCAN": 0.79, "HSE06": 0.82, "DD-PBE0": 0.84, "HISS": 0.94, "HSE06, relaxed": 0.84}, "log10_of_D0_in_cm²/s": {"r²SCAN": -0.7, "HSE06": -0.6, "DD-PBE0": -0.6, "HISS": -0.4, "HSE06, relaxed": -0.4}}, "notes": ["The defect was undone at 30 minima of charge +2, and the film gained under 0.05 eV at each.", "At 1 of the converged sites and tops the run in relaxed HSE06 failed or moved away, so the HSE06 single point stands in, plus the others' mean change on relaxing."], "run_times": ["rough r²SCAN relaxations of a search, in our DFT code (168 atoms): 32 s on 8 vCPUs (AMD EPYC).", "rough r²SCAN searches for saddles, from guesses or nudged elastic bands, with their descents, in our DFT code, 146 runs (167 atoms): 30 to 161 s each on one H200.", "rough r²SCAN relaxations of a search, in our DFT code, 132 runs (168 atoms): 7 to 34 s each on one H200.", "r²SCAN relaxation and single point, in our DFT code, 6 runs (167 atoms): 12 to 21 s each on one H200.", "single points in HSE06, DD-PBE0, HISS, with the search for lower states, in our DFT code, 13 runs (167 atoms): 35 to 59 s each on one H200.", "HSE06 relaxation and single point, in our DFT code, 6 runs (167 atoms): 19 to 27 s each on one H200.", "the whole cell's rough r²SCAN force constants, by finite differences, in our DFT code, 13 runs (167 atoms): 105 to 149 s each on one H200.", "r²SCAN saddle search and single point, in our DFT code, 7 runs (167 atoms): 13 to 17 s each on one H200.", "HSE06 saddle search and single point, in our DFT code, 7 runs (167 atoms): 27 to 73 s each on one H200.", "the molecule O₂ in each method, in our DFT code (2 atoms): 246 s on 8 vCPUs (AMD EPYC)."]}